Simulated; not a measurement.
{"series": "Ga in place of Nb at the dislocations of Nb", "what_changes": "the dislocation", "about": "These values are gathered from the members' own records, and the series may have further members that aren't given here. A pair of members is compared in the methods that have both. The methods disagree on it if two put it in opposite orders, each by more than any stated margin, and it's otherwise too close to tell if one is within that margin. Signs are counted likewise. A percentage is null where the mean size is within the margin. Agreement between methods doesn't show that they're right.", "quantities": [{"quantity": "the binding energy at the best place found, in eV (positive for attraction)", "methods_and_checks": ["Plane-wave PAW DFT, on periodic arrays of dislocations 1 to 4 nm apart. PBEsol relaxed the structures, or RPBE those of Fe, Co and Ni, and the other methods are single points. This kind of calculation narrowly missed its check against measurements. r²SCAN gave 9 of 13 bindings within a factor of 1.5 (median error 18%), while H in Al, N in Fe, O in Ta and Ag in Al were 36 to 70% too weak. Differences between like cases had 13 of 16 signs right, but a median error of 53%, where 50% was allowed. That covers only the hosts Al, Fe, Ni, Cu, Ag, Ta and W."], "members": [{"member": "1/2⟨111⟩ edge dislocation", "PBEsol": 0.42, "r²SCAN": 0.43, "RPBE": 0.4}, {"member": "1/2⟨111⟩ screw dislocation", "PBEsol": 0.1, "r²SCAN": 0.12, "RPBE": 0.13}, {"member": "1/2⟨111⟩ 71° mixed dislocation", "PBEsol": 0.41, "r²SCAN": 0.44, "RPBE": 0.41}], "agreement": {"margin": 0.03, "all methods": {"on_each_member's_sign": {"agree": 3, "disagree": 0}, "on_each_pair's_order": {"agree": 2, "disagree": 0, "too_close_to_tell": 1}}, "r²SCAN against PBEsol": {"on_each_member's_sign": {"agree": 3, "disagree": 0}, "on_each_pair's_order": {"agree": 2, "disagree": 0, "too_close_to_tell": 1}, "mean_difference": 0.02, "mean_absolute_difference_as_percent_of_the_mean_size": 6.5, "mean_absolute_difference_in_changes_between_members_as_percent_of_their_mean_size": 6.3}, "RPBE against PBEsol": {"on_each_member's_sign": {"agree": 3, "disagree": 0}, "on_each_pair's_order": {"agree": 2, "disagree": 0, "too_close_to_tell": 1}, "mean_difference": 0.00333, "mean_absolute_difference_as_percent_of_the_mean_size": 5.4, "mean_absolute_difference_in_changes_between_members_as_percent_of_their_mean_size": 15.6}}}]}